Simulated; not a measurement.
{"formula": "Zr2MnIr", "space_group": "P4/mmm", "property": "magnetocrystalline anisotropy and orbital moments", "method": {"name": "r²SCAN with spin–orbit coupling, in the projected form, by second variation, summed by tetrahedra", "program": "dft", "known_error": "On 20 ferromagnetic metals in our tests, given their measured structures and orders, it had the measured easy direction for 16 and the anisotropy constant within a factor of two for 10, but another order can reverse its sign. r²SCAN has no unique form for spins that can tilt. On 60 random magnets with small cells, in the DFT code but with smearing, older PAW data and coarser k-meshes, the spin–orbit part in its multicollinear form, which we trust less, differed from the projected form's by a median of 21%, and had the other sign for 6. In the projected form, second variation came within 10% of self-consistent runs for 56 of the 58 of those that had both."}, "notes": ["The anisotropy is for 0 K, and includes the dipolar energy. We haven't tested the orbital moments against measurements.", "The remaining notes are on the crystal's structure and ground state.", "r²SCAN can give a metal moments that are too large, or that the real one lacks, and can choose the wrong order."], "caution": "Some of these results are doubtful; see the notes after them.", "values": {"anisotropy_constant_MJ_per_m3": -0.12, "anisotropy_energy_meV_per_magnetic_atom": -0.053, "easy_plane_at_right_angles_to": "c", "direction_is_clear_of_the_k_point_error": true, "orbital_moments_μB": {"spins along c": {"Zr": -0.014, "Mn": 0.007}, "spins along a": {"Zr": -0.007, "Mn": 0.003}}}, "structure": {"cell": {"a": 3.197, "c": 7.104}, "sites": [["Zr", "2g", 0, 0, 0.2566], ["Mn", "1c", 0.5, 0.5, 0], ["Ir", "1d", 0.5, 0.5, 0.5]], "relaxed_in": "r²SCAN", "starting_structure": "a guess, made by putting other elements into a known structure and scaling its cell"}, "ground_state": {"method": "r²SCAN", "program": "dft", "energy_above_hull_meV_per_atom": 131, "magnetic_order": "antiferromagnetic"}, "notes_on_the_results": {"notes": ["In the calculated order, spins are parallel out to 6.39 Å, and opposed in all of the Mn–Mn pairs at 7.10 Å and in none at 7.15 Å. The real crystal's pattern can be another.", "Spin–orbit coupling is added to the collinear state by second variation. In r²SCAN the spin moments within atomic spheres are Zr ±0.44, Mn ±3.43 μB. The magnetic atoms are taken to be those of Mn.", "The spins lie in the plane at right angles to c. Along c they cost 0.053 meV per magnetic atom more, so K = −0.117 MJ/m³, to within about 0.053 from the k-points and how they are summed.", "In meV per magnetic atom, the energy along a less that along c is made of +0.076 from spin–orbit coupling in second variation with smearing, −0.040 from removing the smearing and −0.089 from the dipolar fields between the atoms (without a sample's shape). Half the change in each element's spin–orbit energy is Zr +0.049, Mn +0.136, Ir −0.123. That splits what two elements cause together equally between them, and would add up to the first part if second order were exact. The shares leave out what removing the smearing adds, so they are at best a rough guide to which element causes the anisotropy.", "Orbital moments are means over a site's atoms, projected on orthogonalised (Löwdin) atomic orbitals, in second variation, and positive where parallel to the atom's spin.", "The elements' parts nearly cancel, so second variation may be far off a self-consistent result.", "The dipolar part is summed over the spin density of the run without spin–orbit coupling. It leaves out each atom's field on itself, taking an atom to be all the points that lie nearest to it.", "In its projected form, r²SCAN sees the spin density only along the direction that is being tested, so a tilt of the spins away from that direction has no exchange field.", "The finest k-mesh has 7,776 points. The directions' energies are summed on it by tetrahedra, which have no smearing but converge more slowly with the k-mesh. The density, the spin and orbital moments and the elements' shares have a Gaussian smearing of 0.1 eV. The PAW data and the cutoff, of 627 eV, are the defaults of the DFT code.", "The remaining notes are on the crystal's structure and ground state.", "Against the structure on which the magnetic orders were first compared, the lowest one's relaxation strains the crystal by up to 5.1%."]}, "run_times": {"this_property": ["r²SCAN single point (8 atoms, 288 k-points, spin-polarised): 34 s on 4 vCPUs (Intel Xeon).", "NumPy and SciPy, dipolar sum over the spin density: 6 s on 4 vCPUs (Intel Xeon).", "r²SCAN single point with force-theorem magnetic anisotropy, continued from the converged state, 2 runs (8 atoms, 288 k-points, spin-polarised): 3.8 min (2,304-point k-mesh for the non-self-consistent bands) and 13 min (7,776-point k-mesh for the non-self-consistent bands) on 4 vCPUs (Intel Xeon).", "Together these used 72 vCPU-minutes."]}}